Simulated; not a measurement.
{"formula": "Zr10CoSb5", "space_group": "I422", "property": "plasma frequency and Fermi velocity", "method": {"name": "r²SCAN", "program": "The DFT code and BoltzTraP2 26.3.1", "known_error": "In our tests on 28 metals, its plasma frequencies missed the measured ones by 13% in the median and were mostly too high, most of all in the magnets Fe and FeSn, at 1.7 and 2.6 times the measured."}, "notes": ["BoltzTraP2 interpolated the bands from 1170 irreducible k-points. The sums over the Fermi surface are at 300 K, without spin–orbit coupling. The plasma frequency is Drude's, unscreened. All electrons are taken to have one mean free path λ, which isn't calculated. Correlations that make electrons heavier are left out.", "These are the figures of the magnetic order that is given, and can change much with that order.", "The remaining notes are on the crystal's structure and ground state.", "r²SCAN can give a metal moments that are too large, or that the real one lacks, and can choose the wrong order."], "structure": {"cell": {"a": 11.146, "c": 5.564}, "sites": [["Zr", "4c", 0, 0.5, 0], ["Zr", "16k", 0.0762, 0.2146, 0.7578], ["Co", "2a", 0, 0, 0], ["Sb", "2b", 0, 0, 0.5], ["Sb", "8j", 0.3368, 0.8368, 0.25]], "relaxed_in": "r²SCAN", "starting_structure": "a guess, made by putting other elements into a structure that a learned potential had relaxed, and scaling its cell"}, "values": {"plasma_frequency_eV": 2.17, "rms_fermi_velocity_1e5_m_per_s": 2.78, "resistivity_times_mean_free_path_1e-16_ohm_m2": 31.7, "lowest_plasma_frequency_eV": 1.54, "highest_plasma_frequency_eV": 3.07, "resistivity_times_mean_free_path_along_best_axis_1e-16_ohm_m2": 17.5, "resistivity_times_mean_free_path_along_worst_axis_1e-16_ohm_m2": 53.5, "spin_polarisation_of_current_percent": 18}, "ground_state": {"method": "r²SCAN", "program": "dft", "energy_above_hull_meV_per_atom": 0, "magnetic_order": "ferromagnetic"}, "notes_on_the_results": {"notes": ["The plasma frequency is 1.54 eV in the ab plane and 3.07 along c, with a root mean square of 2.17.", "The resistivity times λ is 53.5 × 10⁻¹⁶ Ω m² in the ab plane and 17.5 along c, with a harmonic mean of 31.7.", "The mean plasma frequency is 1.67 eV for the majority spin and 1.39 eV for the minority spin, which add in squares. In these sums the two spins have 0.27 and 0.23 states per eV and atom, with root-mean-square velocities of 2.91 and 2.62 × 10⁵ m/s. With one relaxation time, the current's spin polarisation is 18%, in favour of the majority spin."]}, "run_times": {"this_property": ["r²SCAN single point with band energies, 11 runs (16 atoms, 768 k-points, spin-polarised): from 58 s (bands at 78 k-points) to 10 min (bands at 320 k-points) on 16 vCPUs, summing to 35 min.", "BoltzTraP2, band interpolation and Boltzmann transport, 5 runs (16 atoms): from 4 s (18 bands, 42 irreducible k-points) to 15 s (20 bands, 1,170 irreducible k-points) on 4 vCPUs, summing to 37 s.", "Together these used 9.5 vCPU-hours."]}}